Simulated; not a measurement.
{"material": "P4₂/nmc Zn₃P₂(100) on F-43m TmNiSb(110)", "family": "junctions of semiconductors and insulators", "design": {"substrate": "TmNiSb", "film": "Zn3P2", "fit": 1}, "method": "One abrupt interface between two stoichiometric slabs in vacuum, at 0 K, with the film strained to the substrate. Indices are on the axes of each space group's standard setting. Each crystal was relaxed beforehand in r²SCAN+rVV10 in VASP. The learned potential PET-MAD ranked its faces and endings, and with D3 chose the arrangement, and but for magnetic metals and some other magnets set the film's thinning and inner displacements and each slab's far face, which DFT holds as they are. r²SCAN+rVV10 in our DFT code (PAW, 480 eV, dipole correction) relaxed up to 6 Å on each side of the interface, and the same atoms of each slab alone, for up to three pairs of endings. The values are those of the pair with the highest work of separation less the cost of its two cuts, which is the potential's less what the bare slabs gain in DFT. Band edges are those of the unstrained bulk crystals in HSE06, plus any spin–orbit shift from r²SCAN in VASP, lined up by the atoms' potentials in each slab's middle, and followed to the interface along any field there.", "check_against_measurements": {"summary": "The valence offsets were compared with published measurements on 103 pairs, whatever face was measured, and the conduction offsets on 40, many of them derived from measured gaps. They were 0.91 and 0.93 eV off (root mean square). Half of the valence offsets were within 0.38 eV, but 19 missed by over 1 eV, and the worst by 3.9 eV. Sorted afterwards, those with a face that is said to be made neutral by a partly filled plane, or with a warning of a field, did no better than predicting no change, and those with a gap of over 6 eV were about 1.2 eV off. The work and the dipole are unchecked. About a fifth of the library was added after this comparison: most of its magnets, ordered alloys and semimetals, every crystal of over 24 atoms, and those with Pr, Nd or a noble gas.", "properties": {"valence offset": {"bar": "missed, with a mean error in a change of 0.92 eV, against a bar of 0.35 and 1.76 for predicting no change", "least_change_taken_as_resolved": "0.95 eV"}, "conduction offset": {"bar": "missed, with a mean error in a change of 0.70 eV, against a bar of 0.35 and 1.42 for predicting no change", "least_change_taken_as_resolved": "0.95 eV"}}}, "known_limit": "Where our DFT code holds a lanthanide's 4f shell in the core, it uses pslibrary's PAW files with an added f projector. That projector was set by agreement with VASP, so a repeat in VASP isn't wholly independent.", "warnings": ["The 4f electrons of Tm are held in the core, as for a trivalent atom, by pslibrary's PAW files with an added f projector that was set by agreement with VASP.", "Only those faces of Zn₃P₂ that have small cells were tried, so it may have one of lower energy.", "Nothing tests how far the two crystals would react in time, or whether this interface could be grown. Other faces, endings or oxygen contents can give very different values."], "substrate": {"formula": "TmNiSb", "space_group": "F-43m", "lattice_lengths_A": [6.233, 6.233, 6.233], "face": "(110)", "cells_in_the_ending": 1, "outer_planes_before_relaxing": "TmNiSb, TmNiSb at 2.2 Å", "on_the_relaxed_bare_face": "each element's outermost atom lies at a depth of 0.0 Å for Sb, 0.1 Å for Tm and 0.3 Å for Ni", "hse06_gap_eV": 0.38, "r2scan_rvv10_gap_without_spin_orbit_coupling_eV": 0.36, "spin_orbit_coupling_included": true, "bare_ionisation_energy_eV": 3.9, "bare_electron_affinity_eV": 3.52}, "film": {"formula": "Zn3P2", "space_group": "P4_2/nmc", "lattice_lengths_A": [7.996, 7.996, 11.306], "face": "(100)", "cells_in_the_ending": 1, "outer_planes_before_relaxing": "Zn₄P₄, Zn₂ at 0.5 Å, Zn₆P₄ at 2.3 Å", "on_the_relaxed_bare_face": "each element's outermost atom lies at a depth of 0.0 Å for P and 0.3 Å for Zn", "note": "The lattice lengths are the unstrained crystal's, and the bare levels the strained film's.", "hse06_gap_eV": 1.17, "r2scan_rvv10_gap_without_spin_orbit_coupling_eV": 0.67, "spin_orbit_coupling_included": true, "bare_ionisation_energy_eV": 5.3, "bare_electron_affinity_eV": 4.13}, "fit": "1 cell of Zn₃P₂(100) on 3 of TmNiSb(110), with [010] along [1-1-2], in 82.4 Å² and 210 atoms; the film is strained by −4.5% and −4.5% in the plane and +3.5% along its normal", "values": {"valence_offset_eV": -0.34, "conduction_offset_eV": 0.45, "work_of_separation_J_per_m2": 1.79, "shortest_distance_across_A": 2.29, "interface_dipole_eV": 1.06, "alignment": "straddling (type I), with the lower conduction edge in TmNiSb and the higher valence edge in TmNiSb"}, "standard_errors": {"work_of_separation_J_per_m2": 0.02, "valence_offset_eV": 0.07, "conduction_offset_eV": 0.07, "interface_dipole_eV": 0.17, "shortest_distance_across_A": 0.02}, "definitions": {"valence_offset_eV": "The film's valence edge less the substrate's.", "conduction_offset_eV": "The film's conduction edge less the substrate's.", "work_of_separation_J_per_m2": "The energy to part the interface into two relaxed slabs, with the film still strained.", "shortest_distance_across_A": "The shortest distance between an atom of the substrate and one of the film.", "interface_dipole_eV": "How far joining raises the film's levels against the substrate's, from where a common vacuum level puts them.", "standard_errors": "Rough allowances for tied endings, a field in a slab, charge in r²SCAN's bands or a semimetal's gap on the k-mesh. They aren't statistical, and leave out the method's own error."}, "search": ["the learned potential PET-MAD, with D3's dispersion, relaxed 96 placings of 3 pairs of endings, and has a work of separation of 1.81 J/m² for this one", "TmNiSb ends, before relaxing and in one cell of its face, in TmNiSb, TmNiSb at 2.2 Å", "Zn₃P₂ ends, before relaxing and in one cell of its face, in Zn₄P₄, Zn₂ at 0.5 Å, Zn₆P₄ at 2.3 Å", "the potential has no spin, and was given Y in place of Tm"], "other_endings": ["in the same DFT with Zn₃P₂ ending in Zn₆P₄, Zn₄P₄ at 1.9 Å, Zn₂ at 2.3 Å, which ranks 0.03 J/m² behind: valence offset −0.49 eV, conduction offset +0.30 eV, dipole +0.73 eV and work of separation 1.76 J/m², with a bare ionisation energy of 5.12 eV for Zn₃P₂ and P–Ni nearest across (its joined cell's furthest atom, of P, moved 0.57 Å)", "in the same DFT with Zn₃P₂ ending in Zn₃P₂, Zn₆P₄ at 2.0 Å (the cut goes through a plane of Zn₆P₄, and leaves it partly filled, with Zn₃P₂), which ranks 0.23 J/m² behind: valence offset −0.39 eV, conduction offset +0.40 eV, dipole +1.02 eV and work of separation 1.53 J/m², with a bare ionisation energy of 5.32 eV for Zn₃P₂ and P–Ni nearest across (its joined cell's furthest atom, of P, moved 2.15 Å; less sure, for next to no gap in the joined cell, a rearranged joined cell and the start of a reaction or of mixing)", "another pair of endings ties with the first, in this ranking or in the potential's alone, so its values could have come first"], "bonding": "shortest distance across 2.29 Å (P–Ni, the film's atom first); contacts within 1.17 times their covalent radii and 0.7 Å of both atoms' shortest: P–Ni 2.4 per nm² at 2.29–2.45 Å, Zn–Ni 3.6 per nm² at 2.42–2.47 Å, Zn–Sb 4.9 per nm² at 2.63–3.02 Å, P–Tm 4.9 per nm² at 2.72–2.97 Å, P–Sb 1.2 per nm² at 2.74 Å, Zn–Tm 4.9 per nm² at 2.76–3.31 Å", "structure": {"cell_A": [[4.408, 6.233, 0.0], [-8.815, 6.233, 0.0], [0.0, 0.0, 60.48]], "symbols": "Tm Ni Sb Tm Ni Sb Tm Ni Sb Tm Ni Sb Tm Ni Sb Tm Ni Sb Tm Ni Sb Tm Ni Sb Tm Ni Sb Tm Ni Sb Tm Ni Sb Tm Ni Sb Tm Ni Sb Tm Ni Sb Tm Ni Sb Tm Ni Sb Tm Ni Sb Tm Ni Sb Tm Ni Sb Tm Ni Sb Tm Ni Sb Tm Ni Sb Tm Ni Sb Tm Ni Sb Tm Ni Sb Tm Ni Sb Tm Ni Sb Tm Ni Sb Tm Ni Sb Tm Ni Sb Zn Zn Zn Zn Zn Zn P P P P Zn Zn P P Zn Zn P P Zn Zn Zn Zn Zn Zn Zn Zn P P P P Zn Zn P P Zn Zn P P Zn Zn Zn Zn Zn Zn Zn Zn P P P P Zn Zn P P Zn Zn P P Zn Zn Zn Zn Zn Zn Zn Zn P P P P Zn Zn P P Zn Zn P P Zn Zn Zn Zn Zn Zn Zn Zn P P P P Zn Zn P P Zn Zn P P Zn Zn Zn Zn Zn Zn Zn Zn P P P P Zn Zn P P Zn Zn P P Zn Zn", "substrate_atoms": 90, "positions_from_the_learned_potential_A": [[-2.21, 9.4, 7.63], [-0.0, 7.72, 7.83], [-6.61, 6.29, 7.58], [-4.41, 6.24, 9.91], [-2.2, 10.88, 9.9], [-4.41, 9.36, 9.88], [-2.2, 9.35, 12.15], [-4.41, 7.79, 12.15], [-2.2, 6.23, 12.15], [-0.0, 6.23, 14.36], [-2.2, 10.91, 14.36], [-4.41, 9.35, 14.36], [-2.2, 9.35, 16.56], [-4.41, 7.79, 16.56], [-2.2, 6.23, 16.56], [-4.41, 6.23, 18.76], [-2.2, 10.91, 18.76], [-0.0, 9.35, 18.76], [-2.2, 9.35, 20.97], [-0.0, 7.79, 20.97], [-2.2, 6.23, 20.97], [-4.42, 6.24, 23.23], [-2.21, 10.9, 23.21], [-4.4, 9.35, 23.2], [-2.19, 9.4, 25.46], [-4.39, 7.81, 25.42], [-2.19, 6.25, 25.44], [-4.27, 6.48, 27.81], [-6.52, 4.77, 27.86], [-4.44, 9.54, 27.59], [2.2, 3.17, 7.63], [-4.41, 7.72, 7.83], [2.2, 6.29, 7.58], [0.0, 0.0, 9.91], [2.2, 4.65, 9.9], [-0.0, 3.13, 9.88], [-6.61, 9.35, 12.15], [0.0, 1.56, 12.15], [-6.61, 6.23, 12.15], [-4.41, 6.23, 14.36], [2.2, 4.67, 14.36], [0.0, 3.12, 14.36], [2.2, 3.12, 16.56], [0.0, 1.56, 16.56], [-6.61, 6.23, 16.56], [0.0, 0.0, 18.76], [2.2, 4.67, 18.76], [-4.41, 9.35, 18.76], [2.2, 3.12, 20.97], [-4.41, 7.79, 20.97], [-6.61, 6.23, 20.97], [-8.81, 6.24, 23.26], [2.22, 4.67, 23.2], [0.01, 3.1, 23.18], [-6.6, 9.35, 25.39], [-0.01, 1.49, 25.57], [-6.61, 6.25, 25.61], [-0.07, 0.1, 27.95], [2.12, 4.6, 27.74], [-0.05, 3.28, 27.43], [-2.21, 3.17, 7.63], [-0.0, 1.49, 7.83], [-2.2, 6.29, 7.58], [0.0, 6.24, 9.91], [-2.2, 4.65, 9.9], [-4.41, 3.13, 9.88], [-2.2, 3.12, 12.15], [-0.0, 7.79, 12.15], [2.2, 6.23, 12.15], [-0.0, 0.0, 14.36], [-2.2, 4.67, 14.36], [0.0, 9.35, 14.36], [-2.2, 3.12, 16.56], [-0.0, 7.79, 16.56], [2.2, 6.23, 16.56], [0.0, 6.23, 18.76], [-2.2, 4.67, 18.76], [-0.0, 3.12, 18.76], [-2.2, 3.12, 20.97], [-0.0, 1.56, 20.97], [2.2, 6.23, 20.97], [0.01, 6.23, 23.21], [-2.21, 4.69, 23.16], [-0.02, 9.34, 23.19], [-2.2, 3.09, 25.32], [-0.0, 7.78, 25.43], [2.17, 6.22, 25.55], [-0.16, 6.42, 27.86], [-2.13, 4.69, 27.57], [-4.28, 3.24, 27.49], [2.99, 4.66, 52.14], [0.28, 0.81, 52.15], [-1.93, 2.9, 52.38], [0.28, 6.04, 52.37], [-6.02, 6.32, 52.09], [-4.3, 8.75, 52.09], [-6.46, 8.45, 52.84], [-1.63, 5.04, 52.9], [0.51, 8.2, 52.83], [-3.65, 11.14, 52.9], [-2.96, 5.97, 51.32], [-0.77, 9.11, 51.21], [1.56, 5.19, 50.45], [-0.7, 1.98, 50.46], [1.67, 2.71, 50.55], [-3.01, 10.69, 50.6], [-2.78, 8.15, 50.5], [-4.95, 5.08, 50.5], [-0.72, 4.39, 50.51], [1.42, 7.57, 50.45], [-3.93, 8.74, 48.46], [-5.9, 5.98, 48.46], [-3.8, 4.24, 48.43], [-1.6, 7.32, 48.44], [0.21, 1.13, 48.45], [2.66, 4.63, 48.44], [-3.87, 11.29, 48.53], [0.46, 8.23, 48.46], [-1.71, 5.07, 48.51], [-6.18, 8.27, 48.52], [1.71, 7.34, 46.72], [-0.56, 4.25, 46.71], [-2.79, 8.2, 46.44], [-5.03, 5.1, 46.44], [-3.0, 10.68, 46.44], [1.81, 2.59, 46.4], [1.61, 5.06, 46.4], [-0.57, 1.94, 46.4], [-0.63, 9.02, 46.14], [-2.89, 5.92, 46.12], [2.73, 4.52, 44.35], [0.32, 1.08, 44.35], [-1.73, 2.83, 44.36], [0.43, 5.93, 44.36], [-5.84, 5.89, 44.35], [-3.83, 8.67, 44.35], [-6.11, 8.19, 44.35], [-1.67, 5.09, 44.35], [0.59, 8.19, 44.35], [-3.84, 11.26, 44.35], [-2.9, 5.93, 42.59], [-0.63, 9.02, 42.57], [1.6, 5.07, 42.3], [-0.58, 1.94, 42.31], [1.81, 2.6, 42.3], [-3.0, 10.68, 42.26], [-2.79, 8.2, 42.26], [-5.02, 5.1, 42.25], [-0.56, 4.26, 42.0], [1.7, 7.35, 41.99], [-3.92, 8.75, 40.21], [-5.91, 5.97, 40.21], [-3.87, 4.19, 40.21], [-1.62, 7.33, 40.21], [0.24, 1.15, 40.21], [2.64, 4.61, 40.21], [-3.9, 11.31, 40.21], [0.48, 8.17, 40.21], [-1.79, 5.07, 40.21], [-6.16, 8.25, 40.21], [1.71, 7.34, 38.44], [-0.56, 4.25, 38.43], [-2.79, 8.2, 38.16], [-5.03, 5.1, 38.16], [-3.0, 10.68, 38.16], [1.81, 2.59, 38.12], [1.61, 5.06, 38.12], [-0.57, 1.94, 38.12], [-0.63, 9.02, 37.86], [-2.89, 5.92, 37.85], [2.73, 4.52, 36.07], [0.32, 1.08, 36.07], [-1.73, 2.83, 36.08], [0.43, 5.93, 36.08], [-5.84, 5.89, 36.07], [-3.83, 8.67, 36.07], [-6.11, 8.19, 36.07], [-1.67, 5.09, 36.07], [0.59, 8.19, 36.07], [-3.84, 11.26, 36.07], [-2.9, 5.9, 34.28], [-0.6, 9.11, 34.3], [1.58, 5.08, 34.04], [-0.49, 1.84, 34.03], [-6.9, 8.89, 33.97], [-3.1, 10.63, 33.95], [-2.72, 8.2, 34.07], [-5.11, 5.21, 33.95], [-0.54, 4.14, 33.86], [1.74, 7.39, 33.83], [-3.87, 8.54, 32.06], [-6.08, 6.07, 31.93], [-4.03, 4.23, 32.0], [-1.53, 7.16, 32.0], [0.4, 1.13, 31.95], [2.53, 4.79, 31.9], [-3.97, 11.24, 31.86], [0.51, 8.18, 32.04], [-1.82, 4.92, 32.12], [-6.14, 8.41, 31.75], [1.88, 7.68, 30.25], [-0.45, 4.36, 30.29], [-2.78, 7.79, 30.06], [-5.33, 5.1, 29.94], [-3.12, 10.18, 29.95], [-6.45, 9.23, 29.55], [1.6, 5.42, 29.78], [-0.33, 2.06, 29.91], [-0.7, 8.89, 29.9], [-2.72, 5.29, 29.82]], "relaxed_positions_A": [[-2.21, 9.4, 7.63], [-0.0, 7.72, 7.83], [-6.61, 6.29, 7.58], [-4.41, 6.24, 9.91], [-2.2, 10.88, 9.9], [-4.41, 9.36, 9.88], [-2.2, 9.35, 12.15], [-4.41, 7.79, 12.15], [-2.2, 6.23, 12.15], [0.0, 6.23, 14.36], [-2.2, 10.91, 14.36], [-4.41, 9.35, 14.36], [-2.2, 9.35, 16.56], [-4.41, 7.79, 16.56], [-2.2, 6.23, 16.56], [-4.41, 6.23, 18.76], [-2.2, 10.91, 18.76], [0.0, 9.35, 18.76], [-2.2, 9.35, 20.97], [0.0, 7.79, 20.97], [-2.2, 6.23, 20.97], [-4.42, 6.24, 23.2], [-2.2, 10.92, 23.2], [-4.39, 9.35, 23.16], [-2.18, 9.38, 25.4], [-4.38, 7.81, 25.35], [-2.19, 6.24, 25.38], [-4.24, 6.47, 27.74], [-6.5, 4.76, 27.75], [-4.45, 9.51, 27.47], [2.2, 3.17, 7.63], [-4.41, 7.72, 7.83], [2.2, 6.29, 7.58], [0.0, 0.0, 9.91], [2.2, 4.65, 9.9], [-0.0, 3.13, 9.88], [-6.61, 9.35, 12.15], [0.0, 1.56, 12.15], [-6.61, 6.23, 12.15], [-4.41, 6.23, 14.36], [2.2, 4.67, 14.36], [0.0, 3.12, 14.36], [2.2, 3.12, 16.56], [0.0, 1.56, 16.56], [-6.61, 6.23, 16.56], [0.0, 0.0, 18.76], [2.2, 4.67, 18.76], [-4.41, 9.35, 18.76], [2.2, 3.12, 20.97], [-4.41, 7.79, 20.97], [-6.61, 6.23, 20.97], [-8.81, 6.23, 23.22], [2.21, 4.68, 23.17], [0.01, 3.11, 23.15], [-6.59, 9.33, 25.31], [0.0, 1.52, 25.44], [-6.59, 6.25, 25.53], [-0.07, 0.07, 27.77], [2.11, 4.64, 27.61], [-0.05, 3.26, 27.33], [-2.21, 3.17, 7.63], [-0.0, 1.49, 7.83], [-2.2, 6.29, 7.58], [0.0, 6.24, 9.91], [-2.2, 4.65, 9.9], [-4.41, 3.13, 9.88], [-2.2, 3.12, 12.15], [0.0, 7.79, 12.15], [2.2, 6.23, 12.15], [0.0, 0.0, 14.36], [-2.2, 4.67, 14.36], [0.0, 9.35, 14.36], [-2.2, 3.12, 16.56], [0.0, 7.79, 16.56], [2.2, 6.23, 16.56], [0.0, 6.23, 18.76], [-2.2, 4.67, 18.76], [0.0, 3.12, 18.76], [-2.2, 3.12, 20.97], [0.0, 1.56, 20.97], [2.2, 6.23, 20.97], [0.01, 6.23, 23.17], [-2.2, 4.69, 23.14], [-0.02, 9.35, 23.15], [-2.21, 3.07, 25.25], [-0.01, 7.79, 25.36], [2.16, 6.22, 25.45], [-0.14, 6.39, 27.76], [-2.12, 4.69, 27.46], [-4.25, 3.23, 27.39], [2.96, 4.66, 52.08], [0.25, 0.82, 52.09], [-1.96, 2.91, 52.32], [0.25, 6.04, 52.31], [-6.04, 6.33, 52.02], [-4.33, 8.76, 52.03], [-6.48, 8.46, 52.78], [-1.66, 5.05, 52.84], [0.49, 8.2, 52.77], [-3.67, 11.14, 52.83], [-2.98, 5.98, 51.26], [-0.8, 9.11, 51.15], [1.53, 5.2, 50.39], [-0.73, 1.99, 50.4], [1.65, 2.72, 50.49], [-3.04, 10.69, 50.54], [-2.81, 8.15, 50.44], [-4.98, 5.09, 50.44], [-0.74, 4.4, 50.45], [1.39, 7.57, 50.39], [-3.95, 8.75, 48.4], [-5.92, 5.99, 48.4], [-3.82, 4.25, 48.37], [-1.63, 7.32, 48.38], [0.18, 1.14, 48.39], [2.63, 4.63, 48.38], [-3.9, 11.3, 48.47], [0.43, 8.24, 48.39], [-1.74, 5.08, 48.44], [-6.21, 8.27, 48.46], [1.68, 7.35, 46.66], [-0.58, 4.26, 46.64], [-2.82, 8.21, 46.38], [-5.05, 5.11, 46.38], [-3.03, 10.68, 46.38], [1.79, 2.6, 46.34], [1.58, 5.07, 46.34], [-0.6, 1.95, 46.34], [-0.65, 9.02, 46.08], [-2.92, 5.93, 46.06], [2.7, 4.52, 44.28], [0.29, 1.08, 44.29], [-1.76, 2.84, 44.3], [0.4, 5.94, 44.3], [-5.86, 5.9, 44.29], [-3.86, 8.67, 44.29], [-6.13, 8.2, 44.29], [-1.7, 5.1, 44.29], [0.56, 8.2, 44.29], [-3.87, 11.26, 44.29], [-2.92, 5.93, 42.52], [-0.65, 9.02, 42.5], [1.57, 5.07, 42.24], [-0.6, 1.95, 42.24], [1.78, 2.6, 42.24], [-3.03, 10.68, 42.2], [-2.82, 8.21, 42.2], [-5.05, 5.1, 42.19], [-0.59, 4.26, 41.94], [1.68, 7.36, 41.93], [-3.94, 8.76, 40.15], [-5.94, 5.97, 40.15], [-3.9, 4.2, 40.15], [-1.65, 7.33, 40.15], [0.22, 1.16, 40.15], [2.62, 4.62, 40.15], [-3.93, 11.32, 40.15], [0.45, 8.17, 40.15], [-1.81, 5.08, 40.15], [-6.19, 8.26, 40.15], [1.68, 7.35, 38.38], [-0.58, 4.26, 38.37], [-2.82, 8.21, 38.1], [-5.05, 5.11, 38.1], [-3.03, 10.68, 38.1], [1.79, 2.6, 38.06], [1.58, 5.07, 38.06], [-0.6, 1.95, 38.06], [-0.65, 9.02, 37.8], [-2.92, 5.93, 37.78], [2.7, 4.52, 36.01], [0.29, 1.08, 36.01], [-1.76, 2.84, 36.02], [0.4, 5.94, 36.02], [-5.86, 5.9, 36.01], [-3.86, 8.67, 36.01], [-6.13, 8.2, 36.01], [-1.7, 5.1, 36.01], [0.56, 8.2, 36.01], [-3.87, 11.26, 36.01], [-2.91, 5.88, 34.19], [-0.64, 9.1, 34.22], [1.56, 5.09, 33.98], [-0.48, 1.82, 33.94], [-6.91, 8.92, 33.89], [-3.13, 10.63, 33.87], [-2.77, 8.19, 33.99], [-5.13, 5.22, 33.88], [-0.56, 4.13, 33.8], [1.73, 7.4, 33.78], [-3.88, 8.53, 31.97], [-6.08, 6.08, 31.85], [-4.03, 4.2, 31.93], [-1.56, 7.12, 31.9], [0.41, 1.16, 31.8], [2.49, 4.85, 31.81], [-4.0, 11.26, 31.78], [0.48, 8.15, 31.99], [-1.82, 4.86, 32.02], [-6.16, 8.45, 31.66], [1.78, 7.69, 30.12], [-0.5, 4.29, 30.14], [-2.78, 7.81, 29.95], [-5.31, 5.13, 29.86], [-3.12, 10.23, 29.86], [-6.34, 9.3, 29.46], [1.53, 5.41, 29.69], [-0.42, 1.98, 29.72], [-0.69, 8.9, 29.82], [-2.69, 5.34, 29.72]], "largest_force_eV_per_A": 0.031}, "run_times": ["structure search with the learned potential PET-MAD and D3 (210 atoms): 782 s on 16 vCPUs (Intel Xeon).", "r²SCAN+rVV10 potentials and edges of a bulk crystal in our DFT code, 2 runs (3 to 40 atoms): 7 to 21 s each on 16 vCPUs (AMD EPYC).", "HSE06 band edges of a bulk crystal in our DFT code (3 atoms): 15 s on 16 vCPUs (AMD EPYC).", "HSE06 band edges of a bulk crystal in our DFT code (40 atoms): 12 s on 60 vCPUs (AMD EPYC).", "r²SCAN+rVV10 relaxation of a slab in our DFT code, 7 runs (90 to 210 atoms): 89 to 1,187 s each on 16 vCPUs (Intel Xeon).", "r²SCAN+rVV10 single point of a slab in our DFT code, 7 runs (90 to 210 atoms): 124 to 867 s each on 16 vCPUs (Intel Xeon)."]}